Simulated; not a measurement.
{"material": "amorphous Ge₃₆Sb₁₂Se₂₇Te₂₅", "family": "chalcogenide glasses", "design": {"Ge": 36, "As": 0, "Sb": 12, "Si": 0, "Ga": 0, "chalcogens": {"Se": 52, "Te": 48}}, "nominal_atomic_percent": {"Ge": 36, "Sb": 12, "Se": 27.04, "Te": 24.96}, "method": "One small cell of this glass, which a learned potential quenched from the melt. r²SCAN-D3 in the DFT code relaxed the atoms without spin, in a cell whose volume the potential had set, and HSE06 was run on the result. A gap lies between a cell's highest filled and lowest empty levels at Γ. The gap without tail states leaves about four orbitals per hundred atoms out of each band. The formation energy is from the elements' crystals, with no correction. The quench is many orders of magnitude faster than any real melt's, and the glass has no hydrogen or pores, so a deposited film may be denser or lighter. This composition may crystallise or unmix when it is really melted. In tests r²SCAN-D3 lowered the potential's resting cells by 20 to 75 meV/atom, so the potential's structures are approximate.", "check_against_measurements": "None of these values has been checked against measurements.", "atoms_in_the_cell": {"Ge": 29, "Sb": 10, "Se": 22, "Te": 20}, "shows_crystalline_order": false, "formation_energy_ev_per_atom": -0.047, "r2scan_gap_ev": 0.348, "r2scan_gap_without_tail_states_ev": 0.994, "hse06_gap_ev": 0.613, "hse06_gap_without_tail_states_ev": 1.283, "relaxation": {"converged": true, "steps": 13, "energy_change_ev": -1.829, "largest_force_left_ev_per_angstrom": 0.043}, "structure_from_the_learned_potential": {"cubic_cell_side_angstrom": 13.478, "positions_angstrom": {"Ge": [[2.017, 6.599, 6.659], [6.481, 11.625, 9.445], [8.849, 6.601, 1.241], [1.741, 2.432, 11.365], [11.536, 10.968, 2.682], [13.385, 0.856, 10.758], [7.379, 7.057, 3.499], [1.469, 4.189, 7.296], [7.352, 1.764, 8.745], [12.818, 1.585, 8.47], [4.189, 9.541, 3.574], [7.226, 0.241, 1.2], [8.775, 8.781, 11.253], [7.973, 8.217, 8.908], [11.86, 0.684, 1.134], [3.713, 1.379, 4.492], [2.715, 6.095, 10.35], [10.542, 1.413, 7.351], [5.543, 7.389, 13.123], [9.201, 0.063, 3.614], [0.714, 2.649, 5.525], [4.174, 7.703, 1.797], [11.734, 3.977, 12.923], [10.649, 8.567, 6.152], [10.905, 4.82, 6.733], [1.607, 12.385, 3.305], [10.151, 7.206, 12.604], [4.932, 7.171, 10.695], [4.73, 8.68, 6.862]], "Sb": [[7.152, 12.635, 12.042], [12.037, 9.195, 9.648], [6.126, 12.646, 5.888], [3.121, 3.623, 9.342], [8.267, 11.346, 7.441], [1.251, 7.043, 12.693], [0.333, 11.119, 13.143], [6.704, 3.57, 4.123], [4.351, 1.916, 12.532], [12.213, 7.381, 2.748]], "Se": [[9.57, 3.348, 8.45], [12.944, 4.059, 8.613], [1.459, 7.497, 8.889], [0.693, 3.953, 12.946], [9.166, 1.658, 1.824], [5.2, 6.008, 3.236], [10.799, 5.368, 11.224], [7.58, 11.993, 2.866], [10.126, 9.07, 3.05], [0.342, 12.009, 10.627], [9.121, 13.394, 8.945], [10.917, 11.902, 0.588], [12.472, 6.985, 5.422], [4.497, 6.331, 6.946], [1.874, 2.71, 3.492], [12.223, 8.246, 13.25], [4.734, 3.224, 5.77], [10.342, 7.382, 8.49], [3.909, 11.668, 2.617], [0.318, 10.196, 2.713], [11.253, 12.616, 4.381], [10.13, 10.66, 10.748]], "Te": [[11.617, 2.836, 4.954], [1.068, 0.461, 6.866], [7.148, 2.044, 11.534], [12.2, 10.523, 7.205], [10.792, 4.84, 1.925], [7.122, 9.511, 13.178], [4.363, 12.638, 12.326], [4.695, 9.595, 9.42], [6.936, 5.886, 9.646], [1.869, 6.479, 1.915], [8.211, 5.603, 5.579], [4.94, 0.034, 8.34], [6.566, 9.311, 4.953], [8.081, 1.336, 5.62], [11.116, 1.481, 12.035], [2.708, 9.523, 12.695], [5.133, 1.771, 1.922], [2.505, 9.444, 5.622], [1.239, 0.123, 0.778], [7.04, 5.244, 13.428]]}}, "structure_relaxed_by_dft": {"cubic_cell_side_angstrom": 13.478, "positions_angstrom": {"Ge": [[1.923, 6.508, 6.735], [6.563, 11.562, 9.375], [8.845, 6.318, 1.246], [1.78, 2.272, 11.518], [11.534, 11.067, 2.697], [13.337, 0.836, 10.748], [7.549, 7.308, 3.711], [1.618, 4.082, 7.291], [7.552, 1.929, 8.856], [12.827, 1.46, 8.401], [4.13, 9.573, 3.549], [6.982, 0.093, 1.372], [8.751, 8.746, 11.171], [8.043, 8.111, 8.79], [11.861, 0.728, 1.214], [3.618, 1.264, 4.402], [2.83, 5.991, 10.468], [10.52, 1.615, 7.414], [5.666, 7.38, 13.064], [9.202, 0.244, 3.667], [0.709, 2.636, 5.476], [4.257, 7.651, 1.718], [11.773, 3.935, 12.788], [10.549, 8.515, 6.206], [10.971, 5.107, 6.631], [1.703, 12.407, 3.187], [10.015, 7.15, 12.637], [5.046, 7.102, 10.568], [4.467, 8.658, 6.913]], "Sb": [[7.034, 12.607, 12.104], [12.016, 9.437, 9.597], [6.185, 12.879, 5.874], [3.304, 3.478, 9.566], [8.274, 11.39, 7.234], [1.252, 6.936, 12.507], [0.294, 11.02, 13.06], [6.451, 3.746, 3.992], [4.452, 2.318, 12.223], [12.338, 7.523, 2.481]], "Se": [[9.697, 3.28, 8.881], [13.034, 3.904, 8.539], [1.392, 7.267, 9.018], [0.66, 3.756, 13.095], [8.89, 1.653, 1.766], [5.285, 6.267, 3.497], [10.976, 5.468, 11.201], [7.751, 11.941, 3.111], [10.304, 9.131, 3.288], [0.371, 11.999, 10.546], [9.187, 13.381, 8.756], [10.889, 11.985, 0.625], [12.297, 6.85, 5.457], [4.396, 6.331, 6.997], [1.724, 2.547, 3.37], [11.894, 8.398, 0.005], [4.679, 3.094, 5.758], [10.463, 7.392, 8.685], [3.949, 11.596, 2.382], [0.294, 10.213, 2.71], [11.408, 12.934, 4.221], [10.108, 10.706, 10.844]], "Te": [[11.575, 2.931, 4.991], [1.06, 0.369, 6.78], [7.521, 1.992, 11.708], [12.167, 10.573, 7.054], [10.974, 4.695, 1.766], [7.22, 9.494, 13.25], [4.239, 13.034, 11.922], [4.603, 9.556, 9.423], [7.089, 5.779, 9.712], [2.19, 6.09, 1.557], [8.062, 5.609, 5.72], [4.908, 13.374, 8.348], [6.318, 9.501, 5.265], [8.089, 1.64, 5.634], [11.085, 1.435, 12.037], [2.682, 9.442, 12.765], [4.909, 1.734, 1.975], [2.381, 9.557, 5.56], [1.149, 0.017, 0.721], [6.843, 5.05, 0.039]]}}, "run_times": ["a learned potential's quench at 0.5 K/ps in LAMMPS, 4 melts to a run, 4 runs (400 atoms): 4,493 to 4,625 s each on 4 vCPUs (Intel Xeon).", "a learned potential's quench of 6 small cells in LAMMPS (81 atoms): 282 s on 4 vCPUs (AMD EPYC).", "r²SCAN-D3 relaxation, 6 runs (81 to 83 atoms): 188 to 502 s each on 16 vCPUs (AMD EPYC, Intel Xeon).", "r²SCAN-D3 single point, 6 runs (81 to 83 atoms): 11 to 32 s each on 16 vCPUs (AMD EPYC, Intel Xeon).", "HSE06 single point, 6 runs (81 to 83 atoms): 36 to 106 s each on 16 vCPUs (AMD EPYC, Intel Xeon)."]}